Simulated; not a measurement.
{"property": "nucleation of a metal on a surface: a small cluster, flat against heaped", "metal": "W", "atoms": 2, "substrate": "bare TiN(111), ending in Ti", "series": ["W clusters on bare TiN(111), ending in Ti, by the number of atoms", "Clusters of 2 atoms on bare TiN(111), ending in Ti, by the metal", "Clusters of 2 W atoms, by the substrate"], "slab": "The slab was cut from the bulk crystal, with 7 atomic layers, of which 4 are Ti. The lowest 3 are held at the bulk's places. A held layer of O covers its back. Its cell has 96 atoms. This slab's lowest state is magnetic in r²SCAN+rVV10, and more weakly so in RPBE, which wasn't checked against a measurement.", "method": "Plane-wave PAW DFT, with a dipole correction, a 3×3 k-mesh and 0.15 eV of Gaussian smearing, from which the energies are extrapolated to none. PBEsol (cutoff 510 eV) chose the structures. r²SCAN+rVV10 (570 eV) and RPBE (510 eV) relaxed those again wherever they give a value, with no wider search. All are on r²SCAN+rVV10's lattice. In the DFT code each final energy had a search for lower electronic states with collinear spins, which doesn't try every magnetic order. There is no spin–orbit, zero-point or thermal term, and no vibrations were calculated. The free atom is in each method's lowest state, which needn't be the real atom's.", "search": "The learned potentials PET-MAD-S v1.6.0 and PET-OMat-S v1.0.0 (with D3) and a third one relaxed 350 random, grown and altered starts, and any that split or came within 4.3 Å of its periodic image was dropped. PBEsol at 450 eV on a 2×2 k-mesh shifted off Γ began to relax 8 of their low structures, and went on with 4, of which 2 had the full settings. A potential also chose some of the relaxations' steps, but every structure here ends on DFT's own forces (at most 0.06 eV/Å, or 0.08 in the other relaxed methods).", "definitions": "A cluster is heaped if an atom sits on top of others, or stands over 1.2 Å above one and clearly further from the slab, so an upright one counts. Any other is called flat, and can be tilted, puckered or even three-dimensional. Either may be a saddle. One under which a bond of the slab has parted counts apart, as reacted. Reactions, alloying and defects weren't searched for. But for their difference, the energies are of the lower of flat and heaped, and a positive binding is a gain.", "known_errors": "This method missed our own marks against measurements. In r²SCAN+rVV10, dimers' binding on metals had a median error of 47% (0.09 eV; always guessing the measured median gives 34%), too strong in 6 of 14, with the right sign in 10 of 11 changes over 0.1 eV. Lone atoms' binding, nearly all on metals, had a median error of 26% (0.53 eV; always guessing the measured median gives 15%), too strong in 21 of 26, with the right sign in 48 of 62 changes over 0.1 eV. Whether the flat cluster of six is the lower gave the observed wetting in 50 of 59 pairs, and wrongly said 'wets' in 9 and 'does not wet' in 0, while guessing that metals alone are wetted gets 50. No nitride, silica or passivated face was among these. A search of twice the effort from another seed, on 25 random pairs of this sort, ended over 0.1 eV lower for 8 of 129 structures and as much higher for 1 (by at most 1.2 eV, or 11% of that one's binding against free atoms). It found 6 forms that the first hadn't, and missed 3. With a denser mesh (and a metal one layer thicker) or a wider sheet, the binding per atom of 12 clusters of four against free atoms moved by at most 0.09 eV (2%). Heaped less flat moved by at most 0.11 eV (10% of its mean size), but for one case whose new search missed the lowest heap, by 2.0 eV.", "doubts": ["Some of these results are doubtful; see the notes after them."], "energies_eV": {"binding per atom, against lone adatoms": {"PBEsol": 0.88, "r²SCAN+rVV10": 0.81, "RPBE": 0.8}, "binding of the last atom, against a lone adatom": {"PBEsol": 1.75, "r²SCAN+rVV10": 1.63, "RPBE": 1.61}, "energy per atom over the bulk metal": {"PBEsol": 1.99, "r²SCAN+rVV10": 2.13, "RPBE": 1.76}, "binding per atom, against free atoms": {"PBEsol": 7.15, "r²SCAN+rVV10": 6.22, "RPBE": 5.9}}, "agreement_on_the_sign": {"binding per atom, against lone adatoms": "all 3 methods agree"}, "forms_not_found": {"heaped": "The potentials' search gave no heaped structure, so DFT tried none."}, "structures_in_PBEsol": {"surface_cell_ang": [[10.35, 0.0], [-5.17, 8.96]], "flat": {"shape": "a line", "raised_atoms": 0, "distances_between_neighbours_ang": [2.28], "each_atom's_nearest_in_the_slab_ang": ["Ti 2.48, Ti 2.59", "Ti 2.54, Ti 2.55, Ti 2.76"], "heights_over_the_clean_slab's_highest_atom_but_H_ang": [2.02, 2.02], "largest_move_of_a_slab_atom_but_H_ang": 0.11, "bader_charge_e": -1.37, "atoms'_Hirshfeld_moments_muB": [0.0, 0.0], "moment_of_the_cell_muB": 2.0, "work_function_eV": 4.04, "binding_within_the_cluster_lifted_off_and_frozen_eV": 4.76, "binding_of_that_frozen_cluster_to_the_slab_eV": 9.55, "distance_to_its_periodic_image_ang": 8.1, "atoms_from_its_middle_ang": ["W -0.78 -0.83 0.00", "W 0.78 0.83 0.00"], "nearest_slab_atoms_ang": ["Ti -1.12 -2.16 -2.07", "Ti 1.40 2.21 -2.04", "Ti 1.36 -0.68 -1.98", "Ti -1.10 0.76 -2.02", "N -0.29 -0.71 -3.21"]}}, "lone_adatom": {"binding_against_the_free_atom_eV": {"PBEsol": 6.28, "r²SCAN+rVV10": 5.4, "RPBE": 5.09}, "in_PBEsol": {"each_atom's_nearest_in_the_slab_ang": ["Ti 2.48, Ti 2.48, Ti 2.48"], "heights_over_the_clean_slab's_highest_atom_but_H_ang": [1.85], "largest_move_of_a_slab_atom_but_H_ang": 0.09, "bader_charge_e": -0.87, "atoms'_Hirshfeld_moments_muB": [-0.4], "moment_of_the_cell_muB": 3.4, "work_function_eV": 4.37}}, "free_atom's_unpaired_electrons": {"PBEsol": 6.0, "r²SCAN+rVV10": 6.0, "RPBE": 6.0}, "bulk_metal_cohesive_energy_eV": {"PBEsol": 9.14, "r²SCAN+rVV10": 8.35, "RPBE": 7.66}, "clean_slab_in_PBEsol": {"work_function_eV": 4.6}, "notes_on_the_results": {"doubts": ["Under the lone adatom, the slab's own moment changed by -3 μB in PBEsol.", "Under the flat cluster, the slab's own moment changed by -5 μB in PBEsol.", "The program questioned the state or energy of the lone adatom in PBEsol (unconfirmed_state), the lone adatom in r²SCAN+rVV10 (unconfirmed_state), the lone adatom in RPBE (unconfirmed_state), the flat cluster in PBEsol (unconfirmed_state), the flat cluster in r²SCAN+rVV10 (unconfirmed_state) and the flat cluster in RPBE (unconfirmed_state).", "The clean slab is magnetic in PBEsol, r²SCAN+rVV10 and RPBE, which may be an artefact, and the energies there include whatever of that magnetism the metal quenches."]}, "run_times": ["relaxations with a learned potential, and not DFT, 5 runs (97 to 98 atoms): 1 to 7 s each on one shared H100.", "search for a cluster's structures on the learned potential PET-MAD-S v1.6.0, 2 runs (97 to 98 atoms): 215 to 295 s each on 8 vCPUs (AMD EPYC, Intel Xeon).", "search for a cluster's structures on the learned potential PET-OMat-S v1.0.0, 2 runs (97 to 98 atoms): 254 to 452 s each on 8 vCPUs (AMD EPYC).", "PBEsol points of a first look at a cluster, in the DFT code, 5 runs (97 to 98 atoms): 240 to 355 s each on 16 vCPUs (AMD EPYC).", "PBEsol points of a first look at a cluster (first steps chosen on PET-MAD-S v1.6.0, corrected to them), in the DFT code, 3 runs (97 to 98 atoms): 184 to 262 s each on 16 vCPUs (AMD EPYC).", "PBEsol points of a first look at a cluster (first steps chosen on PET-OMat-S v1.0.0, corrected to them), in the DFT code, 8 runs (97 to 98 atoms): 217 to 340 s each on 16 vCPUs (AMD EPYC).", "PBEsol points that relax a cluster (first steps chosen on PET-OMat-S v1.0.0, corrected to them), in the DFT code, 2 runs (98 atoms): 277 to 295 s each on 16 vCPUs (AMD EPYC).", "PBEsol points that relax a cluster, in the DFT code, 3 runs (97 to 98 atoms): 82 to 104 s each on 16 vCPUs (AMD EPYC).", "PBEsol points that relax a cluster, with the search for lower states (first steps chosen on PET-OMat-S v1.0.0, corrected to them), in the DFT code, 2 runs (97 to 98 atoms): 625 to 1,122 s each on 32 vCPUs (AMD EPYC).", "PBEsol points that relax a cluster, with the search for lower states, in the DFT code (98 atoms): 881 s on 32 vCPUs (Intel Xeon).", "r²SCAN+rVV10 points that relax a cluster, with the search for lower states, in the DFT code (98 atoms): 1,886 s on 32 vCPUs (AMD EPYC).", "RPBE points that relax a cluster, with the search for lower states, in the DFT code (98 atoms): 663 s on 32 vCPUs (AMD EPYC).", "PBEsol single points of a cluster lifted off its slab, with the search for lower states, in the DFT code (2 atoms): 27 s on 8 vCPUs (AMD EPYC).", "r²SCAN+rVV10 relaxation of a clean slab (96 atoms): 1,530 s on 16 vCPUs (AMD EPYC).", "PBEsol relaxation of a clean slab, 2 runs (96 atoms): 63 to 603 s each on 16 vCPUs (AMD EPYC).", "test of whether clusters break a slab's bonds, on the learned potential PET-MAD-S v1.6.0 (100 atoms): 118 s on 4 vCPUs (AMD EPYC).", "test of whether clusters break a slab's bonds, on the learned potential PET-OMat-S v1.0.0 (100 atoms): 153 s on 4 vCPUs (AMD EPYC).", "drawing of a cluster's random starts, 14 runs (97 to 102 atoms): 2 to 3 s each on 4 vCPUs (AMD EPYC).", "r²SCAN+rVV10 points that relax a cluster, with the search for lower states (first steps chosen on PET-OMat-S v1.0.0, corrected to them), in the DFT code (97 atoms): 3,242 s on 32 vCPUs (AMD EPYC).", "RPBE relaxation of a clean slab, 2 runs (96 atoms): 60 to 536 s each on 16 vCPUs (AMD EPYC).", "RPBE points that relax a cluster, with the search for lower states (first steps chosen on PET-OMat-S v1.0.0, corrected to them), in the DFT code (97 atoms): 869 s on 32 vCPUs (AMD EPYC).", "PBEsol single point of a clean slab, with the search for lower states, in the DFT code (96 atoms): 667 s on 16 vCPUs (AMD EPYC).", "PBEsol states of a free atom in the DFT code (1 atoms): 14 s on 8 vCPUs (AMD EPYC).", "PBEsol relaxation of a bulk metal in the DFT code (1 atoms): 8 s on 8 vCPUs (AMD EPYC).", "r²SCAN+rVV10 single point of a clean slab, with the search for lower states, in the DFT code (96 atoms): 1,490 s on 16 vCPUs (AMD EPYC).", "r²SCAN+rVV10 states of a free atom in the DFT code (1 atoms): 43 s on 8 vCPUs (AMD EPYC).", "r²SCAN+rVV10 relaxation of a bulk metal in the DFT code (1 atoms): 11 s on 8 vCPUs (AMD EPYC).", "RPBE single point of a clean slab, with the search for lower states, in the DFT code (96 atoms): 552 s on 16 vCPUs (AMD EPYC).", "RPBE states of a free atom in the DFT code (1 atoms): 16 s on 8 vCPUs (AMD EPYC).", "RPBE relaxation of a bulk metal in the DFT code (1 atoms): 8 s on 8 vCPUs (AMD EPYC)."]}